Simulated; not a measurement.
{"property": "nucleation of a metal on a surface: a small cluster, flat against heaped", "metal": "Ir", "atoms": 2, "substrate": "TiN(111), with a full layer of NH in the places of the next N", "series": ["Ir clusters on TiN(111), with a full layer of NH in the places of the next N, by the number of atoms", "Clusters of 2 atoms on TiN(111), with a full layer of NH in the places of the next N, by the metal", "Clusters of 2 Ir atoms, by the substrate"], "slab": "The slab was cut from the bulk crystal, with 7 atomic layers, of which 4 are Ti. The lowest 3 are held at the bulk's places. A held layer of O covers its back. Its cell has 120 atoms. The full, ordered layer is an idealised ending.", "method": "Plane-wave PAW DFT, with a dipole correction, a 3×3 k-mesh and 0.15 eV of Gaussian smearing, from which the energies are extrapolated to none. r²SCAN+rVV10 (cutoff 570 eV) chose the structures. RPBE (510 eV) and PBEsol (510 eV) relaxed those again wherever they give a value, with no wider search. All are on r²SCAN+rVV10's lattice. In the DFT code each final energy had a search for lower electronic states with collinear spins, which doesn't try every magnetic order. There is no spin–orbit, zero-point or thermal term, and no vibrations were calculated. The free atom is in each method's lowest state, which needn't be the real atom's.", "search": "The learned potentials PET-MAD-S v1.6.0 and PET-OMat-S v1.0.0 (with D3) and a third one relaxed 406 random, grown and altered starts, some of them as deep as the lone adatom, and any that split or came within 4.3 Å of its periodic image was dropped. r²SCAN+rVV10 at 450 eV on a 2×2 k-mesh shifted off Γ began to relax 27 of their low structures, and went on with 15, of which 7 had the full settings. A potential also chose some of the relaxations' steps, but every structure here ends on DFT's own forces (at most 0.06 eV/Å, or 0.08 in the other relaxed methods). The lone adatom was relaxed from a structure that another search had found.", "definitions": "A cluster is heaped if an atom sits on top of others, or stands over 1.2 Å above one and clearly further from the slab, so an upright one counts. Any other is called flat, and can be tilted, puckered or even three-dimensional. Either may be a saddle. One under which a bond of the slab has parted counts apart, as reacted. Reactions, alloying and defects weren't searched for. But for their difference, the energies are of the lower of flat and heaped, and a positive binding is a gain.", "known_errors": "This method missed our own marks against measurements. In r²SCAN+rVV10, dimers' binding on metals had a median error of 47% (0.09 eV; always guessing the measured median gives 34%), too strong in 6 of 14, with the right sign in 10 of 11 changes over 0.1 eV. Lone atoms' binding, nearly all on metals, had a median error of 26% (0.53 eV; always guessing the measured median gives 15%), too strong in 21 of 26, with the right sign in 48 of 62 changes over 0.1 eV. Whether the flat cluster of six is the lower gave the observed wetting in 50 of 59 pairs, and wrongly said 'wets' in 9 and 'does not wet' in 0, while guessing that metals alone are wetted gets 50. No nitride, silica or passivated face was among these. A search of twice the effort from another seed, on 25 random pairs of this sort, ended over 0.1 eV lower for 8 of 129 structures and as much higher for 1 (by at most 1.2 eV, or 11% of that one's binding against free atoms). It found 6 forms that the first hadn't, and missed 3. With a denser mesh (and a metal one layer thicker) or a wider sheet, the binding per atom of 12 clusters of four against free atoms moved by at most 0.09 eV (2%). Heaped less flat moved by at most 0.11 eV (10% of its mean size), but for one case whose new search missed the lowest heap, by 2.0 eV.", "doubts": ["Some of these results are doubtful; see the notes after them."], "energies_eV": {"binding per atom, against lone adatoms": {"r²SCAN+rVV10": 0.43, "RPBE": 0.62, "PBEsol": -0.02}, "binding of the last atom, against a lone adatom": {"r²SCAN+rVV10": 0.87, "RPBE": 1.25, "PBEsol": -0.03}, "energy per atom over the bulk metal": {"r²SCAN+rVV10": 4.14, "RPBE": 3.54, "PBEsol": 3.96}, "binding per atom, against free atoms": {"r²SCAN+rVV10": 3.44, "RPBE": 2.99, "PBEsol": 4.42}}, "agreement_on_the_sign": {"binding per atom, against lone adatoms": "too close to tell, as a value is within 0.04 eV of zero"}, "reacted_over_the_lowest_intact_in_r²SCAN+rVV10_eV": -2.83, "structures_in_r²SCAN+rVV10": {"surface_cell_ang": [[10.35, 0.0], [-5.17, 8.96]], "flat": {"shape": "a line", "raised_atoms": 0, "distances_between_neighbours_ang": [2.21], "each_atom's_nearest_in_the_slab_ang": ["H 2.10", "H 2.09"], "heights_over_the_clean_slab's_highest_atom_but_H_ang": [3.03, 3.03], "largest_move_of_a_slab_atom_but_H_ang": 0.04, "bader_charge_e": -0.41, "atoms'_Hirshfeld_moments_muB": [1.5, 1.5], "moment_of_the_cell_muB": 3.1, "work_function_eV": 4.2, "binding_within_the_cluster_lifted_off_and_frozen_eV": 4.11, "binding_of_that_frozen_cluster_to_the_slab_eV": 1.28, "distance_to_its_periodic_image_ang": 8.5, "atoms_from_its_middle_ang": ["Ir 0.95 0.57 0.00", "Ir -0.95 -0.57 0.00"], "nearest_slab_atoms_ang": ["H -0.89 -1.20 -1.99", "H 1.48 0.17 -1.99", "H -0.83 1.45 -2.02", "N -0.92 -1.38 -3.06", "N 1.66 0.11 -3.06", "H 1.60 2.99 -2.01", "H -3.39 0.11 -2.01"]}, "heaped": {"shape": "a line", "raised_atoms": 1, "distances_between_neighbours_ang": [2.21], "each_atom's_nearest_in_the_slab_ang": ["N 2.08, N 2.08, N 2.08", "H 3.48"], "heights_over_the_clean_slab's_highest_atom_but_H_ang": [1.18, 3.39], "largest_move_of_a_slab_atom_but_H_ang": 0.11, "bader_charge_e": 0.06, "atoms'_Hirshfeld_moments_muB": [0.0, 0.0], "moment_of_the_cell_muB": 0.0, "work_function_eV": 3.75, "binding_within_the_cluster_lifted_off_and_frozen_eV": 4.11, "binding_of_that_frozen_cluster_to_the_slab_eV": 2.76, "distance_to_its_periodic_image_ang": 10.3, "atoms_from_its_middle_ang": ["Ir 0.00 -0.01 -1.10", "Ir 0.00 0.01 1.10"], "nearest_slab_atoms_ang": ["N 0.89 1.53 -2.18", "N -1.78 -0.01 -2.18", "N 0.89 -1.55 -2.18", "H 1.22 2.10 -1.40", "H -2.43 -0.01 -1.40", "H 1.22 -2.12 -1.40", "Ti -0.86 1.49 -3.28", "Ti 1.73 -0.01 -3.28", "Ti -0.86 -1.51 -3.28"]}, "reacted": {"shape": "a line", "distances_between_neighbours_ang": [2.57], "each_atom's_nearest_in_the_slab_ang": ["H 1.77, N 2.03, N 2.04, N 2.06", "H 1.74, N 1.99, N 2.06, N 2.06"], "heights_over_the_clean_slab's_highest_atom_but_H_ang": [0.81, 0.84], "slab_bonds_parted": {"H–N": 1, "N–Ti": 1}, "largest_move_of_a_slab_atom_but_H_ang": 1.08, "bader_charge_e": 0.66, "atoms'_Hirshfeld_moments_muB": [0.0, 0.0], "moment_of_the_cell_muB": 0.0, "work_function_eV": 3.03, "distance_to_its_periodic_image_ang": 8.2, "atoms_from_its_middle_ang": ["Ir -1.13 -0.61 -0.02", "Ir 1.13 0.61 0.02"], "nearest_slab_atoms_ang": ["H 0.35 -0.63 0.96", "N 2.27 -0.83 -0.75", "N -0.78 1.39 -0.02", "N -0.50 -2.45 -0.66", "N 2.14 2.26 -0.69", "N -3.07 -0.75 -0.70", "H -3.65 -0.79 0.14", "Ti 0.45 -0.81 -1.99", "H 2.45 2.77 0.14", "Ti -2.20 0.86 -1.81", "H -0.24 -3.01 0.15", "Ti 2.98 0.71 -1.80", "Ti 0.30 2.31 -1.78", "Ti -2.16 -2.26 -1.82", "H -1.17 2.04 0.65", "N -1.31 -0.77 -3.12", "N 1.27 0.72 -3.11"]}}, "lone_adatom": {"binding_against_the_free_atom_eV": {"r²SCAN+rVV10": 3.0, "RPBE": 2.36, "PBEsol": 4.43}, "in_r²SCAN+rVV10": {"each_atom's_nearest_in_the_slab_ang": ["N 1.96, N 1.96, N 1.96"], "heights_over_the_clean_slab's_highest_atom_but_H_ang": [0.71], "largest_move_of_a_slab_atom_but_H_ang": 0.29, "bader_charge_e": 0.27, "atoms'_Hirshfeld_moments_muB": [0.0], "moment_of_the_cell_muB": 0.0, "work_function_eV": 2.74}}, "free_atom's_unpaired_electrons": {"r²SCAN+rVV10": 3.0, "RPBE": 3.0, "PBEsol": 3.0}, "bulk_metal_cohesive_energy_eV": {"r²SCAN+rVV10": 7.58, "RPBE": 6.53, "PBEsol": 8.38}, "clean_slab_in_r²SCAN+rVV10": {"work_function_eV": 2.51}, "notes_on_the_results": {"doubts": ["The flat cluster rests on top of the surface's caps, 1.8 Å higher than the foot of the heaped one, which reaches between them, so heaped less flat isn't a preference of shape. Starts at the lone adatom's depth left no lower intact flat one, though a flat one between them may have been missed.", "With 2 Ir, a flat structure that was about 1.1 eV lower on the rough settings didn't keep that form as it was relaxed further. So the flat one that is left lies high, and the energies that would rest on it are left out.", "With 1 and 2 Ir a reacted structure lies lower in r²SCAN+rVV10, so the intact ones that the energies use are only metastable."]}, "run_times": ["relaxations with a learned potential, and not DFT, 6 runs (121 to 122 atoms): 1 to 17 s each on one shared H100.", "search for a cluster's structures on the learned potential PET-MAD-S v1.6.0, 2 runs (121 to 122 atoms): 431 to 938 s each on 8 vCPUs (AMD EPYC, Intel Xeon).", "search for a cluster's structures on the learned potential PET-OMat-S v1.0.0, 2 runs (121 to 122 atoms): 346 to 617 s each on 8 vCPUs (AMD EPYC, Intel Xeon).", "r²SCAN+rVV10 points of a first look at a cluster, in the DFT code, 6 runs (121 to 122 atoms): 143 to 440 s each on 16 vCPUs (AMD EPYC, Intel Xeon).", "r²SCAN+rVV10 points of a first look at a cluster (first steps chosen on PET-MAD-S v1.6.0, corrected to them), in the DFT code, 10 runs (121 to 122 atoms): 126 to 663 s each on 16 vCPUs (AMD EPYC, Intel Xeon).", "r²SCAN+rVV10 points of a first look at a cluster (first steps chosen on PET-OMat-S v1.0.0, corrected to them), in the DFT code, 13 runs (121 to 122 atoms): 99 to 517 s each on 16 vCPUs (AMD EPYC, Intel Xeon).", "r²SCAN+rVV10 points that relax a cluster (first steps chosen on PET-OMat-S v1.0.0, corrected to them), in the DFT code, 2 runs (121 to 122 atoms): 178 to 253 s each on 16 vCPUs (AMD EPYC).", "r²SCAN+rVV10 points that relax a cluster (first steps chosen on PET-OMat-S v1.0.0, corrected to them), in the DFT code, 4 runs (122 atoms): 192 to 726 s each on 8 vCPUs (AMD EPYC, Intel Xeon).", "r²SCAN+rVV10 points that relax a cluster, with the search for lower states, in the DFT code, 2 runs (122 atoms): 857 to 1,040 s each on 32 vCPUs (AMD EPYC).", "r²SCAN+rVV10 points that relax a cluster, with the search for lower states (first steps chosen on PET-MAD-S v1.6.0, corrected to them), in the DFT code, 3 runs (121 to 122 atoms): 565 to 2,267 s each on 32 vCPUs (AMD EPYC, Intel Xeon).", "r²SCAN+rVV10 points that relax a cluster, with the search for lower states (first steps chosen on PET-OMat-S v1.0.0, corrected to them), in the DFT code, 3 runs (121 to 122 atoms): 423 to 2,223 s each on 32 vCPUs (AMD EPYC).", "search for a cluster's structures at the lone adatom's depth, on the learned potential PET-MAD-S v1.6.0, 3 runs (122 atoms): 61 to 135 s each on 16 vCPUs (AMD EPYC, Intel Xeon).", "search for a cluster's structures at the lone adatom's depth, on the learned potential PET-OMat-S v1.0.0, 3 runs (122 atoms): 52 to 74 s each on 16 vCPUs (AMD EPYC, Intel Xeon).", "r²SCAN+rVV10 points that relax a cluster (first steps chosen on PET-MAD-S v1.6.0, corrected to them), in the DFT code (122 atoms): 94 s on 8 vCPUs (AMD EPYC).", "r²SCAN+rVV10 points of a first look at a cluster (first steps chosen on PET-MAD-S v1.6.0, corrected to them), in the DFT code (122 atoms): 22 s on one H100.", "r²SCAN+rVV10 points that relax a cluster, with the search for lower states (first steps chosen on PET-MAD-S v1.6.0, corrected to them), in the DFT code (122 atoms): 58 s on one H100.", "r²SCAN+rVV10 points of a first look at a cluster (first steps chosen on PET-OMat-S v1.0.0, corrected to them), in the DFT code (122 atoms): 20 s on one H100.", "RPBE points that relax a cluster, with the search for lower states, in the DFT code (122 atoms): 720 s on 32 vCPUs (AMD EPYC).", "PBEsol points that relax a cluster, with the search for lower states, in the DFT code (122 atoms): 372 s on 32 vCPUs (AMD EPYC).", "r²SCAN+rVV10 single points of a cluster lifted off its slab, with the search for lower states, in the DFT code, 2 runs (2 atoms): 82 to 251 s each on 8 vCPUs (AMD EPYC, Intel Xeon).", "RPBE points that relax a cluster, with the search for lower states (first steps chosen on PET-MAD-S v1.6.0, corrected to them), in the DFT code (122 atoms): 203 s on 32 vCPUs (AMD EPYC).", "PBEsol points that relax a cluster, with the search for lower states (first steps chosen on PET-MAD-S v1.6.0, corrected to them), in the DFT code (122 atoms): 258 s on 32 vCPUs (AMD EPYC).", "r²SCAN+rVV10 relaxation of a clean slab (120 atoms): 692 s on 16 vCPUs (AMD EPYC).", "test of whether clusters break a slab's bonds, on the learned potential PET-MAD-S v1.6.0 (124 atoms): 225 s on 4 vCPUs (AMD EPYC).", "test of whether clusters break a slab's bonds, on the learned potential PET-OMat-S v1.0.0 (124 atoms): 175 s on 4 vCPUs (AMD EPYC).", "drawing of a cluster's random starts, 14 runs (121 to 126 atoms): 2 to 3 s each on 4 vCPUs (AMD EPYC).", "r²SCAN+rVV10 points that relax a cluster (first steps chosen on PET-MAD-S v1.6.0, corrected to them), in the DFT code (121 atoms): 206 s on 16 vCPUs (AMD EPYC).", "RPBE relaxation of a clean slab, 2 runs (120 atoms): 38 to 334 s each on 16 vCPUs (AMD EPYC).", "RPBE points that relax a cluster, with the search for lower states (first steps chosen on PET-OMat-S v1.0.0, corrected to them), in the DFT code (121 atoms): 302 s on 32 vCPUs (Intel Xeon).", "PBEsol relaxation of a clean slab, 2 runs (120 atoms): 32 to 488 s each on 16 vCPUs (AMD EPYC).", "PBEsol points that relax a cluster, with the search for lower states (first steps chosen on PET-OMat-S v1.0.0, corrected to them), in the DFT code (121 atoms): 202 s on 32 vCPUs (AMD EPYC).", "r²SCAN+rVV10 points that relax a cluster, with the search for lower states, in the DFT code (121 atoms): 59 s on one H100.", "r²SCAN+rVV10 single point of a clean slab, with the search for lower states, in the DFT code (120 atoms): 628 s on 16 vCPUs (AMD EPYC).", "r²SCAN+rVV10 states of a free atom in the DFT code (1 atoms): 242 s on 8 vCPUs (AMD EPYC).", "r²SCAN+rVV10 relaxation of a bulk metal in the DFT code (1 atoms): 12 s on 8 vCPUs (AMD EPYC).", "RPBE single point of a clean slab, with the search for lower states, in the DFT code (120 atoms): 284 s on 16 vCPUs (AMD EPYC).", "RPBE states of a free atom in the DFT code (1 atoms): 68 s on 8 vCPUs (AMD EPYC).", "RPBE relaxation of a bulk metal in the DFT code (1 atoms): 8 s on 8 vCPUs (AMD EPYC).", "PBEsol single point of a clean slab, with the search for lower states, in the DFT code (120 atoms): 279 s on 16 vCPUs (AMD EPYC).", "PBEsol states of a free atom in the DFT code (1 atoms): 33 s on 8 vCPUs (AMD EPYC).", "PBEsol relaxation of a bulk metal in the DFT code (1 atoms): 8 s on 8 vCPUs (AMD EPYC)."]}